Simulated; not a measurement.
{"reaction": "SiH(CH3)3 + CF3 → Si(CH3)3 + CHF3", "what": "Abstraction in the gas: CF3 takes H from Si.", "about": "One reaction of two uncharged molecules in the gas. The first is a precursor for atomic layer or chemical vapour deposition, a fragment of one or the product of its earlier exchanges, and the other a co-reactant, etchant, by-product or radical that it may meet. Such reactions run where doses overlap, and are only analogues of those on a surface. The reaction was listed by rule, so the same pair may react faster in another way, and its molecules may never have been made. Each is taken as a monomer, though some, such as BH3 and many of Al's, dimerise. Formulas show which atoms are joined, and no multiple bonds.", "method": {"program": "PySCF 2.15.1, in Gaussian basis sets with density fitting. Elements beyond Kr have scalar-relativistic core potentials, and lighter ones no relativity.", "search": "The learned potential OrbMol-v2 searched each molecule's shapes, conformers and spins. It sought the path from random guesses with the bonds half made, and by drawing the free molecules together, and followed each saddle down on both sides. Isomers of one complex are taken to interconvert freely.", "structures": "The lowest few forms of each molecule and the lowest path's saddles were relaxed in ωB97X-D3(BJ), in def2-TZVP with def2-SVP on C and H. So were that path's intermediates, and the reactants' complex and the deepest one where the potential binds them by over 34 kJ/mol, in one whole spin. That functional also gave the harmonic vibrations (by finite differences), the dipoles, the Mayer bond orders and the Hirshfeld charges, whose free atoms are spherical, spin-restricted Hartree–Fock ones.", "energies": "Single points on those structures in def2-TZVPD, with no counterpoise correction. ωB97M-V is the main method, and each molecule has the spin that is lowest in it. Open shells are unrestricted, and so is a singlet saddle, pair's complex or molecule with a partly filled d shell, where ωB97X-D3(BJ) finds that lower. Those states were tested for stability only in that functional, from which the others start. The d⁰ molecules of Cr, Ru and Os were tested too, unless a doubt says otherwise, but are taken as open shells only where all four functionals prefer that by 8 kJ/mol or more, since exact exchange favours it. Other singlet molecules are restricted and untested. r²SCAN has no exact exchange, and usually puts barriers too low. Spin–orbit coupling is left out, but for the levels of free O, OH and halogen atoms, which are from separate first-order PBE0 runs in our DFT code.", "CCSD(T)": "On restricted Hartree–Fock orbitals with a frozen core, in def2-TZVPP, plus MP2's change on going to def2-QZVPP. It isn't extrapolated to a complete basis. Transition metals' outer s and p shells, and the d shells of Ga to Br and In to I, are correlated in these valence bases with no counterpoise correction, which overbinds their saddles and complexes (by up to 26 kJ/mol, or 39%, in a few tests in MP2).", "thermal_terms": "Ideal gases at 1 bar, of rigid rotors with unscaled harmonic vibrations, each in one conformer. The entropy of modes under about 100 cm⁻¹ is damped by Grimme's formula. All the methods share these terms.", "rates": "Transition-state theory from the free reactants over each saddle, with Eckart's tunnelling. That is in series with their meeting, as hard spheres 5 Å across, and with the products' parting, by detailed balance with such a meeting (or for a single product, with its falling apart at kT/h). They're forward rates, in the limit of high pressure, with any complex in a steady state. An error of 10 kJ/mol changes one eightfold at 300 °C. The shared entropies' error can be tenfold too, and isn't in the spread."}, "known_errors": ["Against measurements on small molecules, ωB97M-V missed three of our five marks. Its reaction enthalpies are off by 7 kJ/mol on average (8%) in 27 cases with no transition metal, which passed, and by 20 (24%) in 14 with one, which missed. Its 16 rates of abstraction are off threefold on average, which passed. Its 12 other rates are off twentyfold, and their changes between like cases by 106%, which missed. The worst are its only two of transition metals: Ti(NMe2)4 with NH3 is ten million times too slow, for no known reason, and Fe(CO)4 with H2, which changes spin, 20,000 times too fast. Its 20 activation energies are off by 7 kJ/mol (42%), which missed. In that order CCSD(T), which lacks that Ti case, is off by 6%, 16%, elevenfold, eightfold and 21%. Four more cases have no calculated rate. Nearly all the rates are of silanes and germanes, and none is of Mo, W, Ru, Rh or Ir, nor of an exchange between centres, a silylation, an addition to an oxo or a transfer of O.", "In 47 random cases with a rate, most of them small, a separate search from other random starts gave one over ten times higher in 1 (2%), by 300,000 times, and over ten times lower in 2.", "DFT refines only the potential's lowest saddle for a stage, unless that fails. "], "molecules": {"SiH(CH3)3": {"spin": "singlet", "reacting_bonds": ["Si–H 1.49 Å, order 0.94"], "charges_e": ["Si +0.36"], "dipole_D": 0.64, "symmetry_number": 3}, "CF3": {"spin": "doublet", "dipole_D": 0.29, "symmetry_number": 3}, "Si(CH3)3": {"spin": "doublet", "dipole_D": 0.75, "symmetry_number": 3}, "CHF3": {"spin": "singlet", "reacting_bonds": ["C–H 1.10 Å, order 0.99"], "charges_e": ["C +0.21"], "dipole_D": 1.66, "symmetry_number": 3}}, "reaction_enthalpy_at_298_K_kJ_mol": {"ωB97M-V": -45.4, "PW6B95-D3(BJ)": -46.7, "PBE0-D3(BJ)": -50.2, "r²SCAN-D4": -43.4, "CCSD(T)": -51.4, "range": "8.0 kJ/mol, 17% of their mean size", "signs": "agree"}, "of_which_zero_point_kJ_mol": 10.4, "reaction_entropy_at_298_K_J_mol_K": 0.8, "ωB97M-V_reaction_free_energy_at_1_bar_kJ_mol": {"100 °C": -45.6, "200 °C": -45.5, "300 °C": -45.2, "400 °C": -44.9}, "paths": [{"whole_spin": "doublet", "tries": 160, "path": "The lowest found. A lower one may exist.", "stages": [{"saddle_between": "the reactants' complex and the products' complex, by descents on the potential, whose saddle is like this one", "imaginary_mode_cm-1": "996i", "enthalpy_over_the_free_reactants_at_298_K_kJ_mol": {"ωB97M-V": 13.9, "PW6B95-D3(BJ)": 8.7, "PBE0-D3(BJ)": 2.9, "r²SCAN-D4": 2.8, "CCSD(T)": 20.4, "range": "17.6 kJ/mol, 181% of their mean size", "signs": "agree"}, "of_which_zero_point_kJ_mol": -8.0, "entropy_at_298_K_J_mol_K": -137.5, "parting": ["Si–H 1.63 Å, order 0.64"], "forming": ["C–H 1.57 Å, order 0.33"], "charge_on_the_first_reactants_atoms_e": 0.1, "spin_on_them": 0.4, "structure_Å": "C 0.00 0.00 0.00; H 0.60 -0.37 0.85; H 0.69 0.44 -0.74; H -0.66 0.80 0.37; Si -0.99 -1.40 -0.75; H -1.84 -0.77 -2.00; C 0.12 -2.73 -1.44; H 0.81 -2.32 -2.20; H 0.72 -3.18 -0.64; H -0.47 -3.53 -1.92; C -2.22 -2.10 0.47; H -2.90 -1.32 0.84; H -1.69 -2.52 1.34; H -2.83 -2.89 0.02; F -3.47 -1.10 -3.71; C -2.65 -0.17 -3.20; F -1.80 0.25 -4.15; F -3.39 0.87 -2.78"}]}], "rates": {"°C": [100, 200, 300, 400], "log10_rate_constant_cm3_per_molecule_and_s": {"ωB97M-V": [-15.4, -15.1, -14.8, -14.5], "PW6B95-D3(BJ)": [-14.7, -14.5, -14.3, -14.1], "PBE0-D3(BJ)": [-14.2, -14.0, -13.9, -13.8], "r²SCAN-D4": [-14.2, -14.0, -13.9, -13.8], "CCSD(T)": [-16.3, -15.8, -15.4, -15.0], "range": [2.1, 1.8, 1.5, 1.2]}, "ωB97M-V_log10_chance_per_collision": [-6.0, -5.7, -5.4, -5.2], "ωB97M-V_limited_at_300_°C_by": "a saddle", "ωB97M-V_tunnelling_factor_at_the_highest_saddle": [1.8, 1.5, 1.3, 1.2]}, "run_times": ["search over shapes, conformers and spins, with the learned potential OrbMol-v2, 4 runs (4 to 14 atoms): 11 to 17 s each on 4 vCPUs (AMD EPYC, Intel Xeon).", "ωB97X-D3(BJ) relaxations and vibrations, and single points in four functionals, in PySCF, 4 runs (4 to 14 atoms): 54 to 464 s each on 4 vCPUs (AMD EPYC).", "search for a reaction's path, with the learned potential OrbMol-v2, 2 runs (18 atoms): 242 to 465 s each on 16 vCPUs (AMD EPYC, Intel Xeon).", "ωB97X-D3(BJ) saddle search and vibrations, and single points in four functionals, in PySCF (18 atoms): 1,750 s on 8 vCPUs (AMD EPYC).", "CCSD(T) in PySCF, with no result as it passed its time limit: 24,004 s on 32 vCPUs (AMD EPYC).", "CCSD(T) in a triple-zeta basis, and MP2 in that and a quadruple-zeta one, in PySCF (18 atoms): 12,652 s on 60 vCPUs (AMD EPYC).", "CCSD(T) in a triple-zeta basis, and MP2 in that and a quadruple-zeta one, in PySCF (14 atoms): 525 s on 8 vCPUs (Intel Xeon).", "CCSD(T) in a triple-zeta basis, and MP2 in that and a quadruple-zeta one, in PySCF, 2 runs (4 to 5 atoms): 69 to 154 s each on 4 vCPUs (AMD EPYC).", "CCSD(T) in a triple-zeta basis, and MP2 in that and a quadruple-zeta one, in PySCF (13 atoms): 1,891 s on 16 vCPUs (AMD EPYC)."]}